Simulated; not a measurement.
{"material": "Fm-3m SrF₂(110) on F-43m InP(110)", "family": "junctions of semiconductors and insulators", "design": {"substrate": "InP", "film": "SrF2", "fit": 1}, "method": "One abrupt interface between two stoichiometric slabs in vacuum, at 0 K, with the film strained to the substrate. Indices are on the axes of each space group's standard setting. Each crystal was relaxed beforehand in r²SCAN+rVV10 in VASP. The learned potential PET-MAD ranked its faces and endings, and with D3 chose the arrangement, and but for magnetic metals and some other magnets set the film's thinning and inner displacements and each slab's far face, which DFT holds as they are. r²SCAN+rVV10 in our DFT code (PAW, 480 eV, dipole correction) relaxed up to 6 Å on each side of the interface, and the same atoms of each slab alone, for up to three pairs of endings. The values are those of the pair with the highest work of separation less the cost of its two cuts, which is the potential's less what the bare slabs gain in DFT. Band edges are those of the unstrained bulk crystals in HSE06, plus any spin–orbit shift from r²SCAN in VASP, lined up by the atoms' potentials in each slab's middle, and followed to the interface along any field there.", "check_against_measurements": {"summary": "The valence offsets were compared with published measurements on 103 pairs, whatever face was measured, and the conduction offsets on 40, many of them derived from measured gaps. They were 0.91 and 0.93 eV off (root mean square). Half of the valence offsets were within 0.38 eV, but 19 missed by over 1 eV, and the worst by 3.9 eV. Sorted afterwards, those with a face that is said to be made neutral by a partly filled plane, or with a warning of a field, did no better than predicting no change, and those with a gap of over 6 eV were about 1.2 eV off. The work and the dipole are unchecked. About a fifth of the library was added after this comparison: most of its magnets, ordered alloys and semimetals, every crystal of over 24 atoms, and those with Pr, Nd or a noble gas.", "properties": {"valence offset": {"bar": "missed, with a mean error in a change of 0.92 eV, against a bar of 0.35 and 1.76 for predicting no change", "least_change_taken_as_resolved": "0.95 eV"}, "conduction offset": {"bar": "missed, with a mean error in a change of 0.70 eV, against a bar of 0.35 and 1.42 for predicting no change", "least_change_taken_as_resolved": "0.95 eV"}}}, "known_limit": "Our DFT code often warns that a k-mesh, which is shifted off Γ, lacks the crystal's symmetry. For 107 bulk crystals with that warning, the HSE06 gaps were within 0.1 eV of VASP's. Its effect on the slabs is untested.", "warnings": ["Nothing tests how far the two crystals would react in time, or whether this interface could be grown. Other faces, endings or oxygen contents can give very different values."], "substrate": {"formula": "InP", "space_group": "F-43m", "lattice_lengths_A": [5.886, 5.886, 5.886], "face": "(110)", "cells_in_the_ending": 1, "outer_planes_before_relaxing": "InP, InP at 2.1 Å", "on_the_relaxed_bare_face": "each element's outermost atom lies at a depth of 0.0 Å for P and 0.7 Å for In", "hse06_gap_eV": 1.38, "r2scan_rvv10_gap_without_spin_orbit_coupling_eV": 1.06, "spin_orbit_coupling_included": true, "bare_ionisation_energy_eV": 5.62, "bare_electron_affinity_eV": 4.24}, "film": {"formula": "SrF2", "space_group": "Fm-3m", "lattice_lengths_A": [5.774, 5.774, 5.774], "face": "(110)", "cells_in_the_ending": 1, "outer_planes_before_relaxing": "SrF₂, SrF₂ at 2.0 Å", "on_the_relaxed_bare_face": "each element's outermost atom lies at a depth of 0.0 Å for F and 0.1 Å for Sr", "note": "The lattice lengths are the unstrained crystal's, and the bare levels the strained film's.", "hse06_gap_eV": 9.07, "r2scan_rvv10_gap_without_spin_orbit_coupling_eV": 7.5, "spin_orbit_coupling_included": true, "bare_ionisation_energy_eV": 8.61, "bare_electron_affinity_eV": -0.46}, "fit": "1 cell of SrF₂(110) on 1 of InP(110), with [1-10] along [1-10], in 24.5 Å² and 49 atoms; the film is strained by +1.9% and +1.9% in the plane and −1.7% along its normal", "values": {"valence_offset_eV": -5.02, "conduction_offset_eV": 2.67, "work_of_separation_J_per_m2": 0.76, "shortest_distance_across_A": 2.24, "interface_dipole_eV": -2.03, "alignment": "straddling (type I), with the lower conduction edge in InP and the higher valence edge in InP"}, "standard_errors": {}, "definitions": {"valence_offset_eV": "The film's valence edge less the substrate's.", "conduction_offset_eV": "The film's conduction edge less the substrate's.", "work_of_separation_J_per_m2": "The energy to part the interface into two relaxed slabs, with the film still strained.", "shortest_distance_across_A": "The shortest distance between an atom of the substrate and one of the film.", "interface_dipole_eV": "How far joining raises the film's levels against the substrate's, from where a common vacuum level puts them."}, "search": ["the learned potential PET-MAD, with D3's dispersion, relaxed 32 placings, and has a work of separation of 0.80 J/m² for this one", "InP ends, before relaxing and in one cell of its face, in InP, InP at 2.1 Å", "SrF₂ ends, before relaxing and in one cell of its face, in SrF₂, SrF₂ at 2.0 Å"], "other_endings": [], "bonding": "shortest distance across 2.24 Å (F–In, the film's atom first); contacts within 1.17 times their covalent radii and 0.7 Å of both atoms' shortest: F–In 4.1 per nm² at 2.24 Å, Sr–P 4.1 per nm² at 3.07 Å", "structure": {"cell_A": [[4.162, 0.0, 0.0], [0.0, 5.886, 0.0], [0.0, 0.0, 53.76]], "symbols": "In P In P In P In P In P In P In P In P In P In P In P Sr F F Sr F F Sr F F Sr F F Sr F F Sr F F Sr F F Sr F F Sr F F", "substrate_atoms": 22, "positions_from_the_learned_potential_A": [[4.16, 5.47, 7.89], [2.08, 4.23, 7.23], [2.08, 2.93, 9.45], [0.0, 1.47, 9.55], [0.0, 5.87, 11.65], [2.08, 4.38, 11.59], [2.08, 2.94, 13.69], [0.0, 1.47, 13.69], [0.0, 0.0, 15.77], [2.08, 4.41, 15.77], [2.08, 2.94, 17.86], [0.0, 1.47, 17.86], [0.0, 0.0, 19.94], [2.08, 4.41, 19.94], [2.08, 2.94, 22.02], [0.0, 1.47, 22.02], [4.16, 0.01, 24.11], [2.08, 4.41, 24.08], [2.08, 2.95, 26.17], [4.16, 1.48, 26.2], [4.16, 5.61, 28.05], [2.08, 4.28, 28.31], [2.08, 2.09, 46.39], [0.0, 0.74, 46.53], [0.0, 3.44, 46.52], [4.16, 5.03, 44.62], [2.08, 3.58, 44.52], [2.08, 0.59, 44.52], [2.08, 2.09, 42.52], [0.0, 0.63, 42.56], [0.0, 3.54, 42.56], [0.0, 5.03, 40.54], [2.08, 3.58, 40.54], [2.08, 0.6, 40.54], [2.08, 2.09, 38.53], [0.0, 0.64, 38.53], [0.0, 3.54, 38.53], [0.0, 5.03, 36.52], [2.08, 3.58, 36.52], [2.08, 0.6, 36.52], [2.08, 2.09, 34.54], [0.0, 0.64, 34.47], [0.0, 3.55, 34.51], [0.0, 5.01, 32.49], [2.08, 3.61, 32.58], [2.08, 0.6, 32.42], [2.08, 2.17, 30.58], [0.0, 0.67, 30.05], [0.0, 3.32, 30.81]], "relaxed_positions_A": [[4.16, 5.47, 7.89], [2.08, 4.23, 7.23], [2.08, 2.93, 9.45], [0.0, 1.47, 9.55], [0.0, 5.87, 11.65], [2.08, 4.38, 11.59], [2.08, 2.94, 13.69], [0.0, 1.47, 13.69], [0.0, 0.0, 15.77], [2.08, 4.41, 15.77], [2.08, 2.94, 17.86], [0.0, 1.47, 17.86], [0.0, 0.0, 19.94], [2.08, 4.41, 19.94], [2.08, 2.94, 22.02], [0.0, 1.47, 22.02], [4.16, 0.01, 24.11], [2.08, 4.42, 24.09], [2.08, 2.96, 26.19], [4.16, 1.48, 26.21], [4.16, 5.59, 28.04], [2.08, 4.28, 28.35], [2.08, 2.1, 46.34], [0.0, 0.75, 46.47], [0.0, 3.45, 46.47], [4.16, 5.05, 44.57], [2.08, 3.6, 44.47], [2.08, 0.61, 44.47], [2.08, 2.1, 42.46], [0.0, 0.64, 42.5], [0.0, 3.56, 42.5], [-0.0, 5.04, 40.48], [2.08, 3.59, 40.48], [2.08, 0.61, 40.48], [2.08, 2.1, 38.47], [-0.0, 0.65, 38.47], [-0.0, 3.55, 38.47], [-0.0, 5.04, 36.47], [2.08, 3.59, 36.47], [2.08, 0.61, 36.47], [2.08, 2.1, 34.48], [-0.0, 0.65, 34.44], [-0.0, 3.56, 34.47], [-0.0, 5.02, 32.43], [2.08, 3.63, 32.55], [2.08, 0.6, 32.42], [2.08, 2.14, 30.56], [-0.0, 0.62, 30.08], [-0.0, 3.25, 30.83]], "largest_force_eV_per_A": 0.056}, "run_times": ["structure search with the learned potential PET-MAD and D3 (49 atoms): 86 s on 16 vCPUs (Intel Xeon).", "r²SCAN+rVV10 potentials and edges of a bulk crystal in our DFT code, 2 runs (2 to 3 atoms): 8 to 13 s each on 16 vCPUs (Intel Xeon).", "HSE06 band edges of a bulk crystal in our DFT code, 2 runs (2 to 3 atoms): 9 to 19 s each on 16 vCPUs (Intel Xeon).", "r²SCAN+rVV10 relaxation of a slab in our DFT code, 3 runs (22 to 49 atoms): 20 to 140 s each on 16 vCPUs (AMD EPYC, Intel Xeon).", "r²SCAN+rVV10 single point of a slab in our DFT code, 3 runs (22 to 49 atoms): 12 to 45 s each on 16 vCPUs (AMD EPYC, Intel Xeon)."]}